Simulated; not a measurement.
{"formula": "BiPd2Se3", "space_group": "P-3m1", "property": "orbital make-up of the electronic states", "method": {"name": "r²SCAN, with Löwdin's projections of the states", "program": "our DFT code", "known_error": "In our tests on 61 crystals, our DFT code and VASP agreed within 0.05 eV on a centre and 1 point on a share nine times in ten, but another choice of orbitals often changes a share by 10 to 60% of itself, and typically moves a centre by 0.1 eV, or by 0.3 for an early metal's d and 0.7 for a metal's p."}, "notes": ["Our DFT code projects the states on free atoms' orbitals, made orthogonal by Löwdin's method, and our own script averages over energy, so counts and shares are approximate.", "A shell's centre is the mean energy of the middle 80% of its filled states, over all its element's atoms, and its marks are the means around their 10% and 90% points. Its count includes its share of the bonds, so a formally empty shell has one too.", "Energies are from the Fermi level, and states are counted down to −12 eV, or −17 for Bi 6s, Bi 6p and Se 4p. A shell may have gaps between its marks, so its centre is a mean and needn't be a level. Weight in a distant band can pull a mark far out, and the centre too.", "Densities of states are of both spins, and are converged to about 5%, except beside narrow peaks and in dips. Those at the Fermi level are averaged over about 0.1 eV, so beside a steep edge they take in its tail.", "The rest of the states lies in shells that aren't named, such as most elements' outer s, or in no orbital, as between the atoms. Most metals' empty p shells aren't projected on, so their neighbours' counts and shares take in part of that weight.", "These states are calculated without spin–orbit coupling, which would split Bi 6p and Se 4p."], "values": {"filled_shells": {"Bi 6s": {"electrons_per_atom": 1.9, "centre_eV": -10.87, "lower_mark_eV": -12.8, "upper_mark_eV": -5.4}, "Bi 6p": {"electrons_per_atom": 2.6, "centre_eV": -3.35, "lower_mark_eV": null, "upper_mark_eV": -0.3}, "Pd 4d": {"electrons_per_atom": 9.0, "centre_eV": -3.34, "lower_mark_eV": -5.3, "upper_mark_eV": -1.6}, "Se 4p": {"electrons_per_atom": 4.4, "centre_eV": -3.52, "lower_mark_eV": -5.7, "upper_mark_eV": -1.2}}, "states_at_the_fermi_level_per_eV_per_atom": 0.46, "mean_states_per_eV_per_atom_in_ranges_from_the_fermi_level": {"−1.5 to 0 eV": 0.48, "−0.3 to 0 eV": 0.64, "0 to 0.3 eV": 0.32, "0 to 1.5 eV": 0.48}, "shares_at_the_fermi_level_percent": {"Se 4p": 38, "Pd 4d": 31, "Bi 6p": 22, "Bi 6s": 1, "the rest": 8}, "states_at_the_fermi_level_per_eV_per_atom_of_its_element": {"Bi 6s": 0.032, "Bi 6p": 0.61, "Pd 4d": 0.42, "Se 4p": 0.34}}, "structure": {"cell": {"a": 7.717, "c": 5.196}, "sites": [["Bi", "2d", "1/3", "2/3", 0.3674], ["Pd", "1a", 0, 0, 0], ["Pd", "3e", 0.5, 0, 0], ["Se", "6i", 0.1755, 0.8245, 0.7622]], "relaxed_in": "r²SCAN", "starting_structure": "a guess, made by putting other elements into a known structure and scaling its cell"}, "ground_state": {"method": "r²SCAN", "program": "our DFT code", "energy_above_hull_meV_per_atom": 59, "magnetic_order": "none"}, "notes_on_the_results": {"notes": ["Part of Bi 6p lies far down, among the s bands, which pull its lower mark down to −7.8 eV, so that isn't given as a value.", "Within 1.5 eV of the Fermi level the density of states, per eV and atom and averaged over about 0.1 eV, is highest (1.11) at the lower end of that range. Within 1.5 eV of the Fermi level it is lowest (0.051) at −0.80 eV."]}, "run_times": {"this_property": ["Our DFT code, r²SCAN single point with density of states (12 atoms, 252 k-points, 1,300-point k-mesh for the density of states): 58 s on 16 vCPUs (Intel Xeon)."]}}